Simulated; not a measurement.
{"series": "Competing phases: rock-salt MgO with n times 1 Zn for Mg, with its cations in a quasi-random order, stress-free", "what_changes": "the share", "about": "These values are gathered from the members' own records, and the series may have further members that aren't given here. A pair of members is compared in the methods that have both. The methods disagree on it if two put it in opposite orders, each by more than any stated margin, and it's otherwise too close to tell if one is within that margin. Signs are counted likewise. A percentage is null where the mean size is within the margin. Agreement between methods doesn't show that they're right.", "quantities": [{"quantity": "the wurtzite phase's energy over the rock-salt one's, in meV per formula unit", "methods_and_checks": [{"for": ["n = 0"], "about": "DFT in VASP at 0 K, in small ordered cells, from structures that the learned potential PET-MAD proposed. Each functional has its own relaxations, but for HSE06, which is on the r²SCAN+rVV10 structures. Of the checks against measurements that bear on such cells, r²SCAN+rVV10 passed 1 and missed none, as the members' records say."}, {"for": ["n = 1 in 16 formula units, Mg₁₅ZnO₁₆", "n = 2 in 16 formula units, Mg₁₄Zn₂O₁₆", "n = 4 in 16 formula units, Mg₁₂Zn₄O₁₆", "n = 8 in 16 formula units, Mg₈Zn₈O₁₆"], "about": "DFT in VASP at 0 K, in small ordered cells, from structures that the learned potential PET-MAD proposed. Each functional has its own relaxations, but for HSE06, which is on the r²SCAN+rVV10 structures. Of the checks against measurements that bear on such cells, r²SCAN+rVV10 passed 1 and missed none, as the members' records say. A doped cell is one arrangement in one shape of cell, either of which can decide the sign of a change."}], "members": [{"member": "n = 0", "r²SCAN+rVV10": 155.3, "PBEsol": 132.8, "LDA": 162.3, "HSE06": 102.7}, {"member": "n = 1 in 16 formula units, Mg₁₅ZnO₁₆", "r²SCAN+rVV10": 144.0, "PBEsol": 119.7, "LDA": 148.3, "HSE06": 89.9}, {"member": "n = 2 in 16 formula units, Mg₁₄Zn₂O₁₆", "r²SCAN+rVV10": 133.1, "PBEsol": 107.0, "LDA": 134.6, "HSE06": 76.0}, {"member": "n = 4 in 16 formula units, Mg₁₂Zn₄O₁₆", "r²SCAN+rVV10": 110.0, "PBEsol": 79.8, "LDA": 105.3, "HSE06": 47.7}, {"member": "n = 8 in 16 formula units, Mg₈Zn₈O₁₆", "note": "As the cell repeats, its added Zn atoms form an endless network of sites under 4 Å apart.", "r²SCAN+rVV10": 58.4, "PBEsol": 5.6, "LDA": 37.7, "HSE06": -41.0}], "agreement": {"margin": 1.5, "all methods": {"on_each_member's_sign": {"agree": 4, "disagree": 1}, "on_each_pair's_order": {"agree": 10, "disagree": 0}}, "PBEsol against r²SCAN+rVV10": {"on_each_member's_sign": {"agree": 5, "disagree": 0}, "on_each_pair's_order": {"agree": 10, "disagree": 0}, "mean_difference": -31.2, "mean_absolute_difference_as_percent_of_the_mean_size": 25.9, "mean_absolute_difference_in_changes_between_members_as_percent_of_their_mean_size": 29.2}, "LDA against r²SCAN+rVV10": {"on_each_member's_sign": {"agree": 5, "disagree": 0}, "on_each_pair's_order": {"agree": 10, "disagree": 0}, "mean_difference": -2.52, "mean_absolute_difference_as_percent_of_the_mean_size": 6.4, "mean_absolute_difference_in_changes_between_members_as_percent_of_their_mean_size": 28.3}, "HSE06 against r²SCAN+rVV10": {"on_each_member's_sign": {"agree": 4, "disagree": 1}, "on_each_pair's_order": {"agree": 10, "disagree": 0}, "mean_difference": -65.1, "mean_absolute_difference_as_percent_of_the_mean_size": 54.2, "mean_absolute_difference_in_changes_between_members_as_percent_of_their_mean_size": 44.7}}}, {"quantity": "its energy over the compounds into which it could split, in meV per formula unit", "methods_and_checks": ["DFT in VASP at 0 K, in small ordered cells, from structures that the learned potential PET-MAD proposed. Each functional has its own relaxations, but for HSE06, which is on the r²SCAN+rVV10 structures. For such cells it has no check against measurements. A doped cell is one arrangement in one shape of cell, either of which can decide the sign of a change."], "members": [{"member": "n = 1 in 16 formula units, Mg₁₅ZnO₁₆", "r²SCAN+rVV10": 8.3, "PBEsol": 11.1, "LDA": 10.5, "HSE06": 14.8}, {"member": "n = 2 in 16 formula units, Mg₁₄Zn₂O₁₆", "r²SCAN+rVV10": 16.8, "PBEsol": 22.9, "LDA": 21.8, "HSE06": 30.6}, {"member": "n = 4 in 16 formula units, Mg₁₂Zn₄O₁₆", "r²SCAN+rVV10": 34.3, "PBEsol": 47.5, "LDA": 45.3, "HSE06": 62.0}, {"member": "n = 8 in 16 formula units, Mg₈Zn₈O₁₆", "note": "As the cell repeats, its added Zn atoms form an endless network of sites under 4 Å apart.", "r²SCAN+rVV10": 71.2, "PBEsol": 101.4, "LDA": 97.1, "HSE06": 127.8}], "agreement": {"margin": 1.5, "all methods": {"on_each_member's_sign": {"agree": 4, "disagree": 0}, "on_each_pair's_order": {"agree": 6, "disagree": 0}}, "PBEsol against r²SCAN+rVV10": {"on_each_member's_sign": {"agree": 4, "disagree": 0}, "on_each_pair's_order": {"agree": 6, "disagree": 0}, "mean_difference": 13.1, "mean_absolute_difference_as_percent_of_the_mean_size": 40.0, "mean_absolute_difference_in_changes_between_members_as_percent_of_their_mean_size": 43.3}, "LDA against r²SCAN+rVV10": {"on_each_member's_sign": {"agree": 4, "disagree": 0}, "on_each_pair's_order": {"agree": 6, "disagree": 0}, "mean_difference": 11.0, "mean_absolute_difference_as_percent_of_the_mean_size": 33.8, "mean_absolute_difference_in_changes_between_members_as_percent_of_their_mean_size": 37.4}, "HSE06 against r²SCAN+rVV10": {"on_each_member's_sign": {"agree": 4, "disagree": 0}, "on_each_pair's_order": {"agree": 6, "disagree": 0}, "mean_difference": 26.1, "mean_absolute_difference_as_percent_of_the_mean_size": 80.1, "mean_absolute_difference_in_changes_between_members_as_percent_of_their_mean_size": 79.6}}}]}